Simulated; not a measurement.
{"material": "Cmcm Gd₃NbO₇(100) on R-3m CaCN₂(01-12)", "family": "junctions of semiconductors and insulators", "design": {"substrate": "CaCN2", "film": "Gd3NbO7", "fit": 1}, "method": "One abrupt interface between two stoichiometric slabs in vacuum, at 0 K, with the film strained to the substrate. Indices are on the axes of each space group's standard setting. Each crystal was relaxed beforehand in r²SCAN+rVV10 in VASP. The learned potential PET-MAD ranked its faces and endings, and with D3 chose the arrangement, and but for magnetic metals and some other magnets set the film's thinning and inner displacements and each slab's far face, which DFT holds as they are. r²SCAN+rVV10 in our DFT code (PAW, 480 eV, dipole correction) relaxed up to 6 Å on each side of the interface, and the same atoms of each slab alone, for up to three pairs of endings. The values are those of the pair with the highest work of separation less the cost of its two cuts, which is the potential's less what the bare slabs gain in DFT. Band edges are those of the unstrained bulk crystals in HSE06, plus any spin–orbit shift from r²SCAN in VASP, lined up by the atoms' potentials in each slab's middle, and followed to the interface along any field there.", "check_against_measurements": {"summary": "The valence offsets were compared with published measurements on 103 pairs, whatever face was measured, and the conduction offsets on 40, many of them derived from measured gaps. They were 0.91 and 0.93 eV off (root mean square). Half of the valence offsets were within 0.38 eV, but 19 missed by over 1 eV, and the worst by 3.9 eV. Sorted afterwards, those with a face that is said to be made neutral by a partly filled plane, or with a warning of a field, did no better than predicting no change, and those with a gap of over 6 eV were about 1.2 eV off. The work and the dipole are unchecked. About a fifth of the library was added after this comparison: most of its magnets, ordered alloys and semimetals, every crystal of over 24 atoms, and those with Pr, Nd or a noble gas.", "properties": {"valence offset": {"bar": "missed, with a mean error in a change of 0.92 eV, against a bar of 0.35 and 1.76 for predicting no change", "least_change_taken_as_resolved": "0.95 eV"}, "conduction offset": {"bar": "missed, with a mean error in a change of 0.70 eV, against a bar of 0.35 and 1.42 for predicting no change", "least_change_taken_as_resolved": "0.95 eV"}}}, "known_limit": "Where our DFT code holds a lanthanide's 4f shell in the core, it uses pslibrary's PAW files with an added f projector. That projector was set by agreement with VASP, so a repeat in VASP isn't wholly independent. Our DFT code often warns that a k-mesh, which is shifted off Γ, lacks the crystal's symmetry. For 107 bulk crystals with that warning, the HSE06 gaps were within 0.1 eV of VASP's. Its effect on the slabs is untested.", "warnings": ["The 4f electrons of Gd are held in the core, as for a trivalent atom, by pslibrary's PAW files with an added f projector that was set by agreement with VASP.", "Nothing tests how far the two crystals would react in time, or whether this interface could be grown. Other faces, endings or oxygen contents can give very different values."], "caution": "Some of these results are doubtful; see the notes after them.", "substrate": {"formula": "CaCN2", "space_group": "R-3m", "lattice_lengths_A": [3.667, 3.667, 14.834], "face": "(01-12)", "cells_in_the_ending": 1, "outer_planes_before_relaxing": "N, CaC at 0.5 Å, N at 1.0 Å, N at 2.9 Å", "on_the_relaxed_bare_face": "each element's outermost atom lies at a depth of 0.0 Å for N, 0.4 Å for C and 0.4 Å for Ca", "hse06_gap_eV": 4.85, "r2scan_rvv10_gap_without_spin_orbit_coupling_eV": 3.92, "spin_orbit_coupling_included": false, "bare_ionisation_energy_eV": 5.4, "bare_electron_affinity_eV": 0.55}, "film": {"formula": "Gd3NbO7", "space_group": "Cmcm", "lattice_lengths_A": [7.429, 10.543, 7.512], "face": "(100)", "cells_in_the_ending": 1, "outer_planes_before_relaxing": "O, Gd₂O₃ at 0.7 Å, Gd₂Nb₂O₆ at 2.3 Å (the cut goes through a plane of Gd₂O₄, and leaves it partly filled, with O)", "on_the_relaxed_bare_face": "each element's outermost atom lies at a depth of 0.0 Å for O, 0.4 Å for Gd and 2.1 Å for Nb", "note": "The lattice lengths are the unstrained crystal's, and the bare levels the strained film's.", "hse06_gap_eV": 4.26, "r2scan_rvv10_gap_without_spin_orbit_coupling_eV": 3.24, "spin_orbit_coupling_included": true, "bare_ionisation_energy_eV": 5.75, "bare_electron_affinity_eV": 1.49}, "fit": "1 cell of Gd₃NbO₇(100) on 4 of CaCN₂(01-12), with [001] along [2-1-10], in 78.9 Å² and 222 atoms; the film is strained by +2.0% and −2.4% in the plane and +0.8% along its normal", "values": {"valence_offset_eV": -0.94, "conduction_offset_eV": -1.54, "work_of_separation_J_per_m2": 1.14, "shortest_distance_across_A": 2.18, "interface_dipole_eV": -0.59, "alignment": "staggered (type II), with the lower conduction edge in Gd₃NbO₇ and the higher valence edge in CaCN₂"}, "standard_errors": {"valence_offset_eV": 0.05, "conduction_offset_eV": 0.05, "interface_dipole_eV": 0.05}, "definitions": {"valence_offset_eV": "The film's valence edge less the substrate's.", "conduction_offset_eV": "The film's conduction edge less the substrate's.", "work_of_separation_J_per_m2": "The energy to part the interface into two relaxed slabs, with the film still strained.", "shortest_distance_across_A": "The shortest distance between an atom of the substrate and one of the film.", "interface_dipole_eV": "How far joining raises the film's levels against the substrate's, from where a common vacuum level puts them.", "standard_errors": "Rough allowances for tied endings, a field in a slab, charge in r²SCAN's bands or a semimetal's gap on the k-mesh. They aren't statistical, and leave out the method's own error."}, "search": ["the learned potential PET-MAD, with D3's dispersion, relaxed 48 placings of 3 pairs of endings, and has a work of separation of 1.20 J/m² for this one", "CaCN₂ ends, before relaxing and in one cell of its face, in N, CaC at 0.5 Å, N at 1.0 Å, N at 2.9 Å", "Gd₃NbO₇ ends, before relaxing and in one cell of its face, in O, Gd₂O₃ at 0.7 Å, Gd₂Nb₂O₆ at 2.3 Å (the cut goes through a plane of Gd₂O₄, and leaves it partly filled, with O)", "the potential has no spin, and was given Y in place of Gd"], "other_endings": ["in the same DFT with Gd₃NbO₇ ending in Gd₂, O₄ at 0.5 Å, Gd₂Nb₂O₆ at 2.0 Å (the cut goes through a plane of Gd₄O₄, and leaves it partly filled, with Gd₂), which ranks 0.11 J/m² behind: valence offset −1.10 eV, conduction offset −1.69 eV, dipole −0.78 eV and work of separation 0.87 J/m², with a bare ionisation energy of 5.72 eV for Gd₃NbO₇ and O–Ca nearest across (its joined cell's furthest atom, of Gd, moved 1.40 Å; less sure, for a field in a slab, a rearranged joined cell, a rearranged bare slab and a slab that may have changed form)", "in the same DFT with Gd₃NbO₇ ending in Gd₂O₄, Gd₂Nb₂O₆ at 1.7 Å (the cut goes through a plane of Gd₄O₄, and leaves it partly filled, with Gd₂O₄), which ranks 0.36 J/m² behind: valence offset −0.60 eV, conduction offset −1.19 eV, dipole −1.11 eV and work of separation 0.82 J/m², with a bare ionisation energy of 4.88 eV for Gd₃NbO₇ and O–Ca nearest across (its joined cell's furthest atom, of Gd, moved 0.60 Å; less sure, for a field in a slab and a slab that may have changed form)"], "bonding": "shortest distance across 2.18 Å (O–Ca, the film's atom first); contacts within 1.17 times their covalent radii and 0.7 Å of both atoms' shortest: O–Ca 3.8 per nm² at 2.18–2.46 Å, Gd–N 5.1 per nm² at 2.47–2.95 Å, Gd–C 3.8 per nm² at 2.58–3.11 Å", "structure": {"cell_A": [[7.334, 0.0, 0.0], [0.0, 10.758, 0.0], [0.0, 0.0, 53.76]], "symbols": "N Ca C N N Ca C N N Ca C N N Ca C N N Ca C N N Ca C N N Ca C N N Ca C N N Ca C N N Ca C N N Ca C N N Ca C N N Ca C N N Ca C N N Ca C N N Ca C N N Ca C N N Ca C N N Ca C N N Ca C N N Ca C N N Ca C N N Ca C N N Ca C N N Ca C N N Ca C N N Ca C N N Ca C N O Gd Gd O O O Gd Gd Nb Nb O O O O O O O O O O Gd Gd Gd Gd O O O O Gd Gd Nb Nb O O O O O O O O O O Gd Gd Gd Gd O O O O Gd Gd Nb Nb O O O O O O O O O O Gd Gd Gd Gd O O O O Gd Gd Nb Nb O O O O O O O O O O Gd Gd Gd Gd O O O O Gd Gd Nb Nb O O O O O O O O O Gd Gd O", "substrate_atoms": 112, "positions_from_the_learned_potential_A": [[1.84, 1.68, 7.41], [0.0, 3.15, 7.85], [1.84, 0.52, 7.77], [1.84, 4.72, 8.16], [7.33, 2.97, 10.25], [1.84, 4.52, 10.67], [0.0, 1.83, 10.71], [3.67, 0.7, 11.17], [1.83, 4.2, 13.13], [0.0, 0.38, 13.61], [1.83, 3.07, 13.61], [1.83, 1.94, 14.1], [0.0, 0.07, 16.05], [1.83, 1.63, 16.53], [0.0, 4.32, 16.53], [3.67, 3.19, 17.02], [1.83, 1.32, 18.97], [0.0, 2.88, 19.45], [1.83, 0.19, 19.45], [1.83, 4.44, 19.94], [7.31, 2.59, 21.91], [1.82, 4.14, 22.44], [7.32, 1.45, 22.36], [3.68, 0.31, 22.88], [1.74, 3.82, 24.89], [0.01, 10.7, 25.15], [1.73, 2.65, 25.29], [1.74, 1.49, 25.65], [1.84, 7.06, 7.41], [0.0, 8.53, 7.85], [1.84, 5.9, 7.77], [1.84, 10.1, 8.16], [7.33, 8.34, 10.25], [1.84, 9.9, 10.67], [0.0, 7.21, 10.71], [3.67, 6.07, 11.17], [1.83, 9.58, 13.13], [0.0, 5.76, 13.61], [1.83, 8.45, 13.61], [1.83, 7.32, 14.1], [0.0, 5.45, 16.05], [1.83, 7.01, 16.53], [0.0, 9.7, 16.53], [3.67, 8.57, 17.02], [1.83, 6.7, 18.97], [0.0, 8.26, 19.45], [1.83, 5.57, 19.45], [1.83, 9.82, 19.94], [0.02, 7.94, 21.88], [1.86, 9.51, 22.34], [0.01, 6.85, 22.44], [3.65, 5.69, 22.98], [1.8, 9.12, 24.79], [0.02, 5.5, 25.47], [1.88, 8.04, 25.34], [1.97, 6.98, 25.97], [5.5, 1.68, 7.41], [3.67, 3.15, 7.85], [5.5, 0.52, 7.77], [5.5, 4.72, 8.16], [3.67, 2.97, 10.25], [5.5, 4.52, 10.67], [3.67, 1.83, 10.71], [0.0, 0.7, 11.17], [5.5, 4.2, 13.13], [3.67, 0.38, 13.61], [5.5, 3.07, 13.61], [5.5, 1.94, 14.1], [3.67, 0.07, 16.05], [5.5, 1.63, 16.53], [3.67, 4.32, 16.53], [7.33, 3.19, 17.02], [5.5, 1.32, 18.97], [3.67, 2.88, 19.45], [5.5, 0.19, 19.45], [5.5, 4.44, 19.94], [3.68, 2.59, 21.95], [5.5, 4.2, 22.35], [3.68, 1.45, 22.41], [7.33, 0.31, 22.81], [5.57, 3.85, 24.81], [3.66, 10.75, 25.39], [5.57, 2.68, 25.14], [5.58, 1.56, 25.66], [5.5, 7.06, 7.41], [3.67, 8.53, 7.85], [5.5, 5.9, 7.77], [5.5, 10.1, 8.16], [3.67, 8.34, 10.25], [5.5, 9.9, 10.67], [3.67, 7.21, 10.71], [0.0, 6.07, 11.17], [5.5, 9.58, 13.13], [3.67, 5.76, 13.61], [5.5, 8.45, 13.61], [5.5, 7.32, 14.1], [3.67, 5.45, 16.05], [5.5, 7.01, 16.53], [3.67, 9.7, 16.53], [7.33, 8.57, 17.02], [5.5, 6.7, 18.97], [3.67, 8.26, 19.45], [5.5, 5.57, 19.45], [5.5, 9.82, 19.94], [3.66, 7.9, 21.91], [5.49, 9.49, 22.36], [3.65, 6.8, 22.45], [0.0, 5.76, 22.99], [5.57, 9.12, 24.74], [3.62, 5.19, 25.44], [5.39, 8.04, 25.3], [5.2, 6.97, 25.89], [0.35, 0.36, 46.35], [6.88, 2.15, 45.99], [2.18, 6.99, 45.91], [1.05, 3.54, 45.3], [0.22, 6.22, 45.72], [3.93, 5.69, 45.97], [4.09, 10.41, 43.9], [0.44, 10.2, 44.41], [4.12, 5.06, 44.21], [0.34, 4.96, 44.3], [2.24, 8.63, 44.62], [5.8, 1.21, 44.44], [2.22, 5.76, 44.09], [5.85, 4.16, 44.52], [2.17, 0.7, 43.93], [5.86, 9.11, 44.1], [0.15, 6.31, 42.76], [4.41, 6.37, 42.94], [0.42, 3.7, 42.66], [3.7, 3.58, 43.08], [2.2, 7.5, 42.54], [5.79, 2.5, 42.6], [5.96, 7.92, 42.31], [2.05, 2.14, 42.35], [0.7, 9.05, 42.0], [3.75, 9.06, 42.07], [7.3, 0.97, 41.92], [4.3, 0.93, 42.04], [3.99, 4.99, 40.38], [0.32, 5.02, 40.72], [4.01, 10.38, 40.55], [0.34, 10.38, 40.6], [2.17, 3.49, 40.57], [5.84, 6.52, 40.58], [2.18, 0.38, 40.58], [5.85, 9.63, 40.57], [2.16, 6.38, 40.57], [5.83, 3.62, 40.58], [0.13, 0.95, 39.08], [4.28, 1.0, 39.21], [0.53, 9.06, 39.09], [3.73, 9.02, 39.18], [2.2, 2.15, 38.82], [5.8, 7.85, 38.82], [5.87, 2.48, 38.58], [2.13, 7.54, 38.58], [0.61, 3.64, 38.22], [3.79, 3.68, 38.33], [0.06, 6.35, 38.24], [4.19, 6.32, 38.33], [3.99, 10.37, 36.64], [0.32, 10.4, 36.97], [4.01, 5.0, 36.8], [0.34, 5.01, 36.85], [2.17, 8.87, 36.83], [5.84, 1.14, 36.83], [2.18, 5.76, 36.84], [5.85, 4.26, 36.82], [2.16, 1.0, 36.83], [5.83, 9.0, 36.83], [0.13, 6.33, 35.33], [4.28, 6.38, 35.46], [0.53, 3.68, 35.35], [3.73, 3.64, 35.44], [2.2, 7.53, 35.08], [5.8, 2.47, 35.08], [5.87, 7.86, 34.83], [2.13, 2.16, 34.84], [0.61, 9.02, 34.47], [3.79, 9.06, 34.59], [0.06, 0.97, 34.5], [4.19, 0.94, 34.58], [3.93, 4.97, 33.01], [0.3, 5.05, 33.42], [4.02, 10.33, 33.06], [0.34, 10.37, 33.14], [2.1, 3.53, 33.09], [5.88, 6.51, 33.08], [2.19, 0.4, 33.09], [5.84, 9.65, 33.1], [2.08, 6.38, 33.18], [5.85, 3.62, 33.09], [0.1, 0.93, 31.6], [4.38, 0.94, 31.68], [0.67, 9.06, 31.67], [3.66, 9.02, 31.71], [2.29, 2.06, 31.37], [5.66, 7.69, 31.14], [5.9, 2.48, 31.11], [2.1, 7.47, 31.08], [0.83, 3.5, 30.44], [3.82, 3.65, 30.87], [0.1, 6.33, 30.63], [3.94, 6.2, 31.2], [4.15, 10.56, 29.39], [0.51, 10.28, 29.78], [4.1, 5.04, 29.48], [0.5, 4.95, 29.39], [2.18, 8.74, 29.26], [5.8, 1.39, 29.1], [2.24, 5.79, 29.12], [5.91, 4.22, 29.61], [2.24, 0.86, 29.6], [5.9, 9.3, 29.74], [4.9, 6.67, 28.97], [0.12, 4.48, 27.57], [4.02, 4.21, 27.72], [3.43, 7.82, 27.72], [5.8, 2.96, 27.69], [3.98, 9.8, 27.36]], "relaxed_positions_A": [[1.84, 1.68, 7.41], [0.0, 3.15, 7.85], [1.84, 0.52, 7.77], [1.84, 4.72, 8.16], [7.33, 2.97, 10.25], [1.84, 4.52, 10.67], [0.0, 1.83, 10.71], [3.67, 0.7, 11.17], [1.83, 4.2, 13.13], [0.0, 0.38, 13.61], [1.83, 3.07, 13.61], [1.83, 1.94, 14.1], [0.0, 0.07, 16.05], [1.83, 1.63, 16.53], [0.0, 4.32, 16.53], [3.67, 3.19, 17.02], [1.83, 1.32, 18.97], [0.0, 2.88, 19.45], [1.83, 0.19, 19.45], [1.83, 4.44, 19.94], [7.31, 2.59, 21.9], [1.82, 4.14, 22.42], [7.32, 1.44, 22.33], [3.66, 0.3, 22.82], [1.74, 3.82, 24.83], [-0.03, 10.71, 25.11], [1.71, 2.64, 25.23], [1.69, 1.48, 25.61], [1.84, 7.06, 7.41], [0.0, 8.53, 7.85], [1.84, 5.9, 7.77], [1.84, 10.1, 8.16], [7.33, 8.34, 10.25], [1.84, 9.9, 10.67], [0.0, 7.21, 10.71], [3.67, 6.07, 11.17], [1.83, 9.58, 13.13], [0.0, 5.76, 13.61], [1.83, 8.45, 13.61], [1.83, 7.32, 14.1], [0.0, 5.45, 16.05], [1.83, 7.01, 16.53], [0.0, 9.7, 16.53], [3.67, 8.57, 17.02], [1.83, 6.7, 18.97], [0.0, 8.26, 19.45], [1.83, 5.57, 19.45], [1.83, 9.82, 19.94], [0.01, 7.94, 21.86], [1.84, 9.49, 22.33], [0.01, 6.84, 22.4], [3.64, 5.68, 22.97], [1.77, 9.13, 24.75], [0.02, 5.52, 25.43], [1.87, 8.04, 25.3], [1.98, 6.97, 25.91], [5.5, 1.68, 7.41], [3.67, 3.15, 7.85], [5.5, 0.52, 7.77], [5.5, 4.72, 8.16], [3.67, 2.97, 10.25], [5.5, 4.52, 10.67], [3.67, 1.83, 10.71], [0.0, 0.7, 11.17], [5.5, 4.2, 13.13], [3.67, 0.38, 13.61], [5.5, 3.07, 13.61], [5.5, 1.94, 14.1], [3.67, 0.07, 16.05], [5.5, 1.63, 16.53], [3.67, 4.32, 16.53], [7.33, 3.19, 17.02], [5.5, 1.32, 18.97], [3.67, 2.88, 19.45], [5.5, 0.19, 19.45], [5.5, 4.44, 19.94], [3.68, 2.59, 21.93], [5.5, 4.21, 22.36], [3.67, 1.44, 22.37], [7.32, 0.29, 22.77], [5.59, 3.86, 24.81], [3.63, 10.75, 25.33], [5.55, 2.66, 25.07], [5.53, 1.53, 25.54], [5.5, 7.06, 7.41], [3.67, 8.53, 7.85], [5.5, 5.9, 7.77], [5.5, 10.1, 8.16], [3.67, 8.34, 10.25], [5.5, 9.9, 10.67], [3.67, 7.21, 10.71], [0.0, 6.07, 11.17], [5.5, 9.58, 13.13], [3.67, 5.76, 13.61], [5.5, 8.45, 13.61], [5.5, 7.32, 14.1], [3.67, 5.45, 16.05], [5.5, 7.01, 16.53], [3.67, 9.7, 16.53], [7.33, 8.57, 17.02], [5.5, 6.7, 18.97], [3.67, 8.26, 19.45], [5.5, 5.57, 19.45], [5.5, 9.82, 19.94], [3.65, 7.89, 21.89], [5.48, 9.48, 22.33], [3.65, 6.79, 22.43], [0.0, 5.74, 22.95], [5.56, 9.11, 24.69], [3.62, 5.16, 25.45], [5.4, 8.03, 25.24], [5.22, 6.95, 25.82], [0.36, 0.36, 46.4], [6.89, 2.16, 46.04], [2.19, 7.0, 45.96], [1.07, 3.55, 45.35], [0.23, 6.23, 45.77], [3.94, 5.7, 46.02], [4.1, 10.42, 43.95], [0.45, 10.21, 44.46], [4.14, 5.07, 44.26], [0.35, 4.97, 44.35], [2.26, 8.64, 44.67], [5.82, 1.22, 44.49], [2.23, 5.77, 44.14], [5.86, 4.17, 44.57], [2.18, 0.7, 43.99], [5.87, 9.12, 44.15], [0.16, 6.32, 42.81], [4.42, 6.38, 42.99], [0.44, 3.7, 42.71], [3.71, 3.59, 43.13], [2.21, 7.5, 42.59], [5.81, 2.51, 42.65], [5.97, 7.93, 42.36], [2.06, 2.14, 42.4], [0.72, 9.06, 42.06], [3.76, 9.07, 42.12], [7.31, 0.98, 41.97], [4.32, 0.93, 42.09], [4.01, 5.0, 40.43], [0.34, 5.03, 40.77], [4.02, 10.39, 40.6], [0.36, 10.39, 40.65], [2.19, 3.5, 40.62], [5.86, 6.52, 40.63], [2.2, 0.38, 40.63], [5.86, 9.64, 40.62], [2.18, 6.39, 40.62], [5.85, 3.63, 40.63], [0.14, 0.96, 39.13], [4.29, 1.01, 39.26], [0.55, 9.06, 39.14], [3.74, 9.03, 39.23], [2.21, 2.16, 38.87], [5.81, 7.86, 38.87], [5.88, 2.49, 38.63], [2.15, 7.54, 38.63], [0.62, 3.65, 38.27], [3.81, 3.69, 38.38], [0.08, 6.36, 38.29], [4.21, 6.33, 38.38], [4.01, 10.38, 36.69], [0.34, 10.4, 37.02], [4.02, 5.01, 36.85], [0.36, 5.01, 36.9], [2.19, 8.88, 36.88], [5.86, 1.14, 36.88], [2.2, 5.76, 36.89], [5.86, 4.26, 36.87], [2.18, 1.01, 36.88], [5.85, 9.01, 36.88], [0.14, 6.34, 35.38], [4.29, 6.38, 35.51], [0.55, 3.68, 35.4], [3.74, 3.65, 35.49], [2.21, 7.54, 35.13], [5.81, 2.48, 35.13], [5.88, 7.86, 34.88], [2.15, 2.17, 34.89], [0.62, 9.03, 34.52], [3.81, 9.07, 34.64], [0.08, 0.98, 34.55], [4.21, 0.95, 34.63], [3.97, 5.0, 33.03], [0.32, 5.05, 33.45], [4.02, 10.35, 33.1], [0.35, 10.37, 33.17], [2.13, 3.56, 33.12], [5.88, 6.5, 33.11], [2.19, 0.38, 33.13], [5.85, 9.65, 33.12], [2.1, 6.42, 33.16], [5.87, 3.61, 33.1], [0.13, 0.94, 31.64], [4.39, 0.95, 31.7], [0.63, 9.08, 31.67], [3.66, 9.05, 31.75], [2.3, 2.08, 31.4], [5.69, 7.76, 31.19], [5.93, 2.51, 31.11], [2.1, 7.48, 31.07], [0.83, 3.56, 30.47], [3.85, 3.68, 30.87], [0.09, 6.36, 30.59], [3.99, 6.22, 31.17], [4.11, 10.58, 29.35], [0.47, 10.35, 29.76], [4.12, 5.07, 29.47], [0.5, 4.98, 29.37], [2.24, 8.82, 29.24], [5.89, 1.37, 29.06], [2.26, 5.81, 29.12], [5.93, 4.23, 29.55], [2.21, 0.96, 29.55], [5.88, 9.29, 29.67], [4.93, 6.68, 28.94], [0.15, 4.54, 27.54], [4.03, 4.24, 27.69], [3.48, 7.83, 27.67], [5.85, 2.98, 27.62], [4.01, 9.84, 27.27]], "largest_force_eV_per_A": 0.066}, "notes_on_the_results": {"warnings": ["The slab of Gd₃NbO₇ carries a field, by which its levels are put 0.33 eV lower at the interface than in its middle. The values are less sure for that.", "Gd₃NbO₇'s bare levels, and so the dipole, are those of its partly filled plane, and may be far from a real surface's. So may the line-up, where the crystals hardly bond.", "The joined cell has rearranged, moving an atom of Gd in Gd₃NbO₇ by 1.3 Å, and another search could end elsewhere.", "In the joined cell, through much of the slab of Gd₃NbO₇, some distances between neighbours have changed by about 0.3 Å beyond any strain, so it may no longer have the structure that is named."]}, "run_times": ["structure search with the learned potential PET-MAD and D3 (222 atoms): 886 s on 16 vCPUs (AMD EPYC).", "r²SCAN+rVV10 potentials and edges of a bulk crystal in our DFT code (4 atoms): 5 s on 16 vCPUs (AMD EPYC).", "HSE06 band edges of a bulk crystal in our DFT code (4 atoms): 8 s on 16 vCPUs (Intel Xeon).", "r²SCAN+rVV10 potentials and edges of a bulk crystal in our DFT code (22 atoms): 8 s on 16 vCPUs (AMD EPYC).", "HSE06 band edges of a bulk crystal in our DFT code (22 atoms): 48 s on 60 vCPUs (AMD EPYC).", "r²SCAN+rVV10 relaxation of a slab in our DFT code, 8 runs (110 to 222 atoms): 336 to 4,285 s each on 16 vCPUs (AMD EPYC, Intel Xeon).", "r²SCAN+rVV10 single point of a slab in our DFT code, 6 runs (110 to 222 atoms): 200 to 1,953 s each on 16 vCPUs (AMD EPYC, Intel Xeon).", "r²SCAN+rVV10 relaxation of a slab in our DFT code (112 atoms): 119 s on 16 vCPUs (Intel Xeon).", "r²SCAN+rVV10 single point of a slab in our DFT code (112 atoms): 56 s on 16 vCPUs (Intel Xeon)."]}